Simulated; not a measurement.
{"series": "The 180° wall on (010), with the tetragonal pattern reversed and the polar layers in register, which is locally Pbca, moving so that the threefold oxygens pass through the cations' plane, into the next tetrahedron along c, in Hf₀.₅Zr₀.₅O₂ (ordered, in planes that alternate along c), with a vacancy of O, neutral, at (0.25, 0.75, 0.25) of the non-polar parent's cell", "what_changes": "the biaxial strain", "about": "These values are gathered from the members' own records, and the series may have further members that aren't given here. A pair of members is compared in the methods that have both. The methods disagree on it if two put it in opposite orders, each by more than any stated margin, and it's otherwise too close to tell if one is within that margin. Signs are counted likewise. A percentage is null where the mean size is within the margin. Agreement between methods doesn't show that they're right.", "quantities": [{"quantity": "the defect's binding energy to the wall, in eV", "methods_and_checks": ["Plane-wave PAW DFT at 0 K in the DFT code. The structures are r²SCAN+rVV10's, and the other methods are single points on those, scaled to their own lattices. No measured binding energy was found. In cells of 1.5 to 2.25 times the area, those of 54 cases in wurtzites changed on average by 7% of their mean size (one more took another form), three in PbTiO₃ by 27% and nine in HfO₂ by 23%."], "members": [{"member": "0%", "PBEsol": 0.017, "LDA": 0.019, "HSE06": 0.01}, {"member": "+1%", "r²SCAN": 0.011, "PBEsol": 0.017, "LDA": 0.02, "HSE06": 0.008}]}, {"quantity": "the barrier of the step through the defect, as the mean of its two directions, less the clean wall's, in eV", "methods_and_checks": ["Plane-wave PAW DFT at 0 K in the DFT code. The structures are r²SCAN+rVV10's, and the other methods are single points on those, scaled to their own lattices. These barriers are for a periodic cell, and none has been checked against a measurement. In AlN eight defects' effects on one changed by 100% of their mean size, on average, in a cell of twice the area."], "members": [{"member": "0%", "note": "Switching carries the defect along, and a wall that leaves it behind wasn't calculated.", "r²SCAN+rVV10": -0.033, "r²SCAN": -0.027, "PBEsol": -0.032, "LDA": -0.045, "HSE06": -0.04}, {"member": "+1%", "note": "Switching carries the defect along, and a wall that leaves it behind wasn't calculated.", "r²SCAN+rVV10": -0.029, "r²SCAN": -0.024, "PBEsol": -0.029, "LDA": -0.041, "HSE06": -0.037}], "agreement": {"margin": 0.02, "all methods": {"on_each_member's_sign": {"agree": 2, "disagree": 0}, "on_each_pair's_order": {"agree": 0, "disagree": 0, "too_close_to_tell": 1}}, "r²SCAN against r²SCAN+rVV10": {"on_each_member's_sign": {"agree": 2, "disagree": 0}, "on_each_pair's_order": {"agree": 0, "disagree": 0, "too_close_to_tell": 1}, "mean_difference": 0.0055, "mean_absolute_difference_as_percent_of_the_mean_size": 17.7, "mean_absolute_difference_in_changes_between_members_as_percent_of_their_mean_size": null}, "PBEsol against r²SCAN+rVV10": {"on_each_member's_sign": {"agree": 2, "disagree": 0}, "on_each_pair's_order": {"agree": 0, "disagree": 0, "too_close_to_tell": 1}, "mean_difference": 0.0005, "mean_absolute_difference_as_percent_of_the_mean_size": 1.6, "mean_absolute_difference_in_changes_between_members_as_percent_of_their_mean_size": null}, "LDA against r²SCAN+rVV10": {"on_each_member's_sign": {"agree": 2, "disagree": 0}, "on_each_pair's_order": {"agree": 0, "disagree": 0, "too_close_to_tell": 1}, "mean_absolute_difference_as_percent_of_the_mean_size": 38.7, "mean_absolute_difference_in_changes_between_members_as_percent_of_their_mean_size": null}, "HSE06 against r²SCAN+rVV10": {"on_each_member's_sign": {"agree": 2, "disagree": 0}, "on_each_pair's_order": {"agree": 0, "disagree": 0, "too_close_to_tell": 1}, "mean_difference": -0.0075, "mean_absolute_difference_as_percent_of_the_mean_size": 24.2, "mean_absolute_difference_in_changes_between_members_as_percent_of_their_mean_size": null}}}, {"quantity": "the highest climb to pass the defect, in the harder direction, less the clean wall's barrier, in eV", "methods_and_checks": ["Plane-wave PAW DFT at 0 K in the DFT code. The structures are r²SCAN+rVV10's, and the other methods are single points on those, scaled to their own lattices. These barriers are for a periodic cell, and none has been checked against a measurement. In AlN eight defects' effects on one changed by 100% of their mean size, on average, in a cell of twice the area."], "members": [{"member": "0%", "note": "Switching carries the defect along, and a wall that leaves it behind wasn't calculated.", "r²SCAN+rVV10": 0.066, "r²SCAN": 0.063, "PBEsol": 0.058, "LDA": 0.062, "HSE06": 0.055}, {"member": "+1%", "note": "Switching carries the defect along, and a wall that leaves it behind wasn't calculated.", "r²SCAN+rVV10": 0.053, "r²SCAN": 0.048, "PBEsol": 0.043, "LDA": 0.048, "HSE06": 0.04}], "agreement": {"margin": 0.02, "all methods": {"on_each_member's_sign": {"agree": 2, "disagree": 0}, "on_each_pair's_order": {"agree": 0, "disagree": 0, "too_close_to_tell": 1}}, "r²SCAN against r²SCAN+rVV10": {"on_each_member's_sign": {"agree": 2, "disagree": 0}, "on_each_pair's_order": {"agree": 0, "disagree": 0, "too_close_to_tell": 1}, "mean_difference": -0.004, "mean_absolute_difference_as_percent_of_the_mean_size": 6.7, "mean_absolute_difference_in_changes_between_members_as_percent_of_their_mean_size": null}, "PBEsol against r²SCAN+rVV10": {"on_each_member's_sign": {"agree": 2, "disagree": 0}, "on_each_pair's_order": {"agree": 0, "disagree": 0, "too_close_to_tell": 1}, "mean_difference": -0.009, "mean_absolute_difference_as_percent_of_the_mean_size": 15.1, "mean_absolute_difference_in_changes_between_members_as_percent_of_their_mean_size": null}, "LDA against r²SCAN+rVV10": {"on_each_member's_sign": {"agree": 2, "disagree": 0}, "on_each_pair's_order": {"agree": 0, "disagree": 0, "too_close_to_tell": 1}, "mean_difference": -0.0045, "mean_absolute_difference_as_percent_of_the_mean_size": 7.6, "mean_absolute_difference_in_changes_between_members_as_percent_of_their_mean_size": null}, "HSE06 against r²SCAN+rVV10": {"on_each_member's_sign": {"agree": 2, "disagree": 0}, "on_each_pair's_order": {"agree": 0, "disagree": 0, "too_close_to_tell": 1}, "mean_absolute_difference_as_percent_of_the_mean_size": 20.2, "mean_absolute_difference_in_changes_between_members_as_percent_of_their_mean_size": null}}}]}